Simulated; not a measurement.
{"series": "Adsorption of CH2F2 on bare oxides", "what_changes": "the oxide", "about": "These values are gathered from the members' own records, and the series may have further members that aren't given here. A pair of members is compared in the methods that have both. The methods disagree on it if two put it in opposite orders, each by more than any stated margin, and it's otherwise too close to tell if one is within that margin. Signs are counted likewise. A percentage is null where the mean size is within the margin. Agreement between methods doesn't show that they're right.", "quantities": [{"quantity": "adsorption energy, in eV", "methods_and_checks": ["Plane-wave PAW DFT, with one adsorbate in a periodic slab's cell. A learned potential proposed the poses, r²SCAN+rVV10 relaxed the best, and the other functionals took its lowest structure, which they relaxed again on metals and left as it was elsewhere, so another form may be lower in them. Each value is for the lowest structure found in which the adsorbate stays whole, counted from the clean slab and the free adsorbate, and is negative for binding. A member that reacted in every start, or in effect in its lowest structure, is missing. Reactions weren't searched for and no barrier was calculated, so a member with no remark on a lower product may be only metastable too. Members can also differ in their cell, as each one's coverage shows, and unlike surfaces in their slab's thickness and in how fully they're ended."], "members": [{"member": "bare α-Al₂O₃(0001)", "note": "0.7 per nm²; F bonded to the surface's Al at 1.91 Å; its class is unchecked against measurements", "r²SCAN+rVV10": -0.95, "rev-vdW-DF2": -0.79, "RPBE-D3": -0.73, "HSE06-D3": -0.87, "ωB97M-V": -0.93}, {"member": "bare anatase TiO₂(101)", "note": "0.9 per nm²; F bonded to the surface's Ti at 2.30 Å; its class is unchecked against measurements", "r²SCAN+rVV10": -0.59, "rev-vdW-DF2": -0.44, "RPBE-D3": -0.36, "HSE06-D3": -0.51, "ωB97M-V": -0.58}, {"member": "bare monoclinic ZrO₂(-111)", "note": "0.8 per nm²; F bonded to the surface's Zr at 2.51 Å; its class is unchecked against measurements", "r²SCAN+rVV10": -0.84, "rev-vdW-DF2": -0.64, "RPBE-D3": -0.44, "HSE06-D3": -0.68, "ωB97M-V": -0.85}, {"member": "bare monoclinic HfO₂(-111)", "note": "0.8 per nm²; F bonded to the surface's Hf at 2.47 Å; its class is unchecked against measurements", "r²SCAN+rVV10": -0.88, "rev-vdW-DF2": -0.65, "RPBE-D3": -0.45, "HSE06-D3": -0.7, "ωB97M-V": -0.88}], "agreement": {"margin": 0.05, "all methods": {"on_each_member's_sign": {"agree": 4, "disagree": 0}, "on_each_pair's_order": {"agree": 4, "disagree": 0, "too_close_to_tell": 2}}, "rev-vdW-DF2 against r²SCAN+rVV10": {"on_each_member's_sign": {"agree": 4, "disagree": 0}, "on_each_pair's_order": {"agree": 5, "disagree": 0, "too_close_to_tell": 1}, "mean_difference": 0.185, "mean_absolute_difference_as_percent_of_the_mean_size": 22.7, "mean_absolute_difference_in_changes_between_members_as_percent_of_their_mean_size": 25.0}, "RPBE-D3 against r²SCAN+rVV10": {"on_each_member's_sign": {"agree": 4, "disagree": 0}, "on_each_pair's_order": {"agree": 5, "disagree": 0, "too_close_to_tell": 1}, "mean_difference": 0.32, "mean_absolute_difference_as_percent_of_the_mean_size": 39.3, "mean_absolute_difference_in_changes_between_members_as_percent_of_their_mean_size": 71.4}, "HSE06-D3 against r²SCAN+rVV10": {"on_each_member's_sign": {"agree": 4, "disagree": 0}, "on_each_pair's_order": {"agree": 5, "disagree": 0, "too_close_to_tell": 1}, "mean_difference": 0.125, "mean_absolute_difference_as_percent_of_the_mean_size": 15.3, "mean_absolute_difference_in_changes_between_members_as_percent_of_their_mean_size": 33.9}, "ωB97M-V against r²SCAN+rVV10": {"on_each_member's_sign": {"agree": 4, "disagree": 0}, "on_each_pair's_order": {"agree": 4, "disagree": 0, "too_close_to_tell": 2}, "mean_difference": 0.005, "mean_absolute_difference_as_percent_of_the_mean_size": 1.2, "mean_absolute_difference_in_changes_between_members_as_percent_of_their_mean_size": 8.9}}}]}